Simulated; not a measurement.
{"formula": "CaPd3In5", "space_group": "Cmcm", "property": "plasma frequency and Fermi velocity", "method": {"name": "r²SCAN", "program": "The DFT code and BoltzTraP2 26.3.1", "known_error": "In our tests on 28 metals, its plasma frequencies missed the measured ones by 13% in the median and were mostly too high, most of all in the magnets Fe and FeSn, at 1.7 and 2.6 times the measured."}, "notes": ["BoltzTraP2 interpolated the bands from 648 irreducible k-points. The sums over the Fermi surface are at 300 K, without spin–orbit coupling. The plasma frequency is Drude's, unscreened. All electrons are taken to have one mean free path λ, which isn't calculated. Correlations that make electrons heavier are left out."], "caution": "The crystal's structure or ground state is in some doubt; see the notes after the results.", "structure": {"cell": {"a": 4.247, "b": 14.028, "c": 13.913}, "sites": [["Ca", "4c", 0, 0.1697, 0.25], ["Pd", "4c", 0, 0.8504, 0.25], ["Pd", "8f", 0, 0.3941, 0.5476], ["In", "4a", 0, 0, 0], ["In", "8f", 0, 0.2069, 0.5649], ["In", "8f", 0, 0.4381, 0.1501]], "relaxed_in": "r²SCAN", "starting_structure": "a guess, made by putting other elements into a known structure and scaling its cell"}, "values": {"plasma_frequency_eV": 3.9, "rms_fermi_velocity_1e5_m_per_s": 6.09, "resistivity_times_mean_free_path_1e-16_ohm_m2": 21.2, "lowest_plasma_frequency_eV": 2.82, "highest_plasma_frequency_eV": 4.78, "resistivity_times_mean_free_path_along_best_axis_1e-16_ohm_m2": 15.1, "resistivity_times_mean_free_path_along_worst_axis_1e-16_ohm_m2": 36.7}, "ground_state": {"method": "r²SCAN", "program": "dft", "energy_above_hull_meV_per_atom": 169, "magnetic_order": "none"}, "notes_on_the_results": {"notes": ["The plasma frequency is 4.78 eV along a, 3.84 along c and 2.82 along b, with a root mean square of 3.90. On their own k-mesh, these sums have 0.36 states per eV and atom at the Fermi level.", "The resistivity times λ is 15.1 × 10⁻¹⁶ Ω m² along a, 20.9 along c and 36.7 along b, with a harmonic mean of 21.2.", "The remaining notes are on the crystal's structure and ground state.", "The crystal's relaxation moved far from the starting structure."]}, "run_times": {"this_property": ["r²SCAN single point with band energies, 7 runs (18 atoms, 108 k-points): from 32 s (bands at 50 k-points) to 2.1 min (bands at 320 k-points) on 16 vCPUs (Intel Xeon), summing to 9.0 min.", "BoltzTraP2, band interpolation and Boltzmann transport, 4 runs (18 atoms, 11 bands): from 3 s (50 irreducible k-points) to 6 s (648 irreducible k-points) on 4 vCPUs (AMD EPYC), summing to 19 s.", "Together these used 2.4 vCPU-hours."]}}